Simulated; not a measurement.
{"formula": "VWP2", "space_group": "Pmc2_1", "property": "Bader charges", "method": {"name": "r²SCAN, with Bader's analysis of the density", "program": "our DFT code", "known_error": "In our tests on over 100 crystals, our DFT code's and VASP's mean charges of an element differed by 0.01 e in the median, and by about 0.3 e at most, in perchlorates, where our DFT code's match a calculation with all the electrons."}, "notes": ["Sites are numbered by element in the order of the structure's list, and are given only where an element's atoms differ by 0.05 e or more.", "A Bader charge is not an oxidation state: in a salt it's usually smaller, and in an alloy it also counts how the atoms share the space.", "Our own script averages the atoms' charges, and gives any maximum of the density on a bond between two like atoms of a non-metal or metalloid to those atoms.", "Electrons between the atoms, as in an electride, count as an atom's unless the density has a maximum there.", "The values leave out spin–orbit coupling."], "caution": "The crystal's structure or ground state is in some doubt; see the notes after the results.", "values": {"mean_charges_e": {"V": 1.17, "W": 0.87, "P": -1.02}, "charges_of_unlike_sites_e": {"P1": -0.99, "P2": -1.04}, "mean_basin_volumes_Å3": {"V": 9.3, "W": 14.0, "P": 16.3}}, "structure": {"cell": {"a": 3.236, "b": 6.169, "c": 5.607}, "sites": [["V", "2a", 0, 0.0616, 0], ["W", "2b", 0.5, 0.4383, 0.0166], ["P", "2a", 0, 0.3099, 0.3202], ["P", "2b", 0.5, 0.1755, 0.6981]], "relaxed_in": "r²SCAN", "starting_structure": "a guess, made by putting other elements into another crystal's structure, and relaxing or resizing it with learned potentials"}, "ground_state": {"method": "r²SCAN", "program": "our DFT code", "energy_above_hull_meV_per_atom": 52, "magnetic_order": "antiferromagnetic", "kind_of_order_is_decided_in_this_method": false}, "notes_on_the_results": {"notes": ["The remaining notes are on the crystal's structure and ground state.", "The crystal lies 52 meV per atom above another structure of this formula, one from our own calculations in space group P6_3/mmc.", "The magnetic order is undecided, since the lowest states are too close to rank with confidence. DFT often gives a metal weak moments that the real one lacks, so this one's may not be real."]}, "run_times": {"this_property": ["Our DFT code, r²SCAN single point with Bader charges (16 atoms, 420 k-points, spin-polarised): 1.9 min on 16 vCPUs (Intel Xeon)."]}}